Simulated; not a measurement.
{"property": "nucleation of a metal on a surface: a small cluster, flat against heaped", "metal": "Sn", "atoms": 3, "substrate": "hydroxylated α-Al₂O₃(0001), with 15.3 bridging OH per nm²", "series": ["Sn clusters on hydroxylated α-Al₂O₃(0001), with 15.3 bridging OH per nm², by the number of atoms", "Clusters of 3 atoms on hydroxylated α-Al₂O₃(0001), with 15.3 bridging OH per nm², by the metal", "Clusters of 3 Sn atoms, by the substrate"], "slab": "The slab was cut from the bulk crystal, with 4 Al–O₃–Al layers, of which the lowest is held. Each outer Al was replaced by three H. Its back is bare and relaxed. Its cell has 154 atoms.", "method": "Plane-wave PAW DFT, with a dipole correction, a 2×2 k-mesh and 0.03 eV of Gaussian smearing, from which the energies are extrapolated to none. r²SCAN+rVV10 (cutoff 570 eV) chose the structures. PBEsol (510 eV) and rev-vdW-DF2 (510 eV) relaxed those again wherever they give a value, with no wider search. All are on r²SCAN+rVV10's lattice. In the DFT code each final energy had a search for lower electronic states with collinear spins, which doesn't try every magnetic order. There is no spin–orbit, zero-point or thermal term, and no vibrations were calculated. The free atom is in each method's lowest state, which needn't be the real atom's.", "search": "The learned potentials PET-MAD-S v1.6.0 and PET-OMat-S v1.0.0 (with D3) and a third one relaxed 390 random, grown and altered starts, and any that split or came within 4.3 Å of its periodic image was dropped. r²SCAN+rVV10 at 450 eV on a 1×1 k-mesh shifted off Γ began to relax 18 of their low structures, and went on with 8, of which 3 had the full settings. A potential also chose some of the relaxations' steps, but every structure here ends on DFT's own forces (at most 0.06 eV/Å, or 0.08 in the other relaxed methods).", "definitions": "A cluster is heaped if an atom sits on top of others, or stands over 1.2 Å above one and clearly further from the slab, so an upright one counts. Any other is called flat, and can be tilted, puckered or even three-dimensional. Either may be a saddle. One under which a bond of the slab has parted counts apart, as reacted. Reactions, alloying and defects weren't searched for. But for their difference, the energies are of the lower of flat and heaped, and a positive binding is a gain.", "known_errors": "This method missed our own marks against measurements. In r²SCAN+rVV10, dimers' binding on metals had a median error of 47% (0.09 eV; always guessing the measured median gives 34%), too strong in 6 of 14, with the right sign in 10 of 11 changes over 0.1 eV. Lone atoms' binding, nearly all on metals, had a median error of 26% (0.53 eV; always guessing the measured median gives 15%), too strong in 21 of 26, with the right sign in 48 of 62 changes over 0.1 eV. Whether the flat cluster of six is the lower gave the observed wetting in 50 of 59 pairs, and wrongly said 'wets' in 9 and 'does not wet' in 0, while guessing that metals alone are wetted gets 50. No nitride, silica or passivated face was among these. A search of twice the effort from another seed, on 25 random pairs of this sort, ended over 0.1 eV lower for 8 of 129 structures and as much higher for 1 (by at most 1.2 eV, or 11% of that one's binding against free atoms). It found 6 forms that the first hadn't, and missed 3. With a denser mesh (and a metal one layer thicker) or a wider sheet, the binding per atom of 12 clusters of four against free atoms moved by at most 0.09 eV (2%). Heaped less flat moved by at most 0.11 eV (10% of its mean size), but for one case whose new search missed the lowest heap, by 2.0 eV.", "doubts": ["Some of these results are doubtful; see the notes after them."], "note": "Its flat form's atoms differ in height by 1.0 Å, so that form isn't a level layer.", "energies_eV": {"heaped less flat, for the whole cluster (positive if flat is lower)": {"r²SCAN+rVV10": 0.09, "PBEsol": -0.03, "rev-vdW-DF2": -0.1}, "binding per atom, against lone adatoms": {"r²SCAN+rVV10": 0.85, "PBEsol": 1.07, "rev-vdW-DF2": 0.95}, "binding of the last atom, against a lone adatom": {"r²SCAN+rVV10": 1.14, "PBEsol": 1.33, "rev-vdW-DF2": 1.19}, "binding per atom, against free atoms": {"r²SCAN+rVV10": 2.22, "PBEsol": 2.3, "rev-vdW-DF2": 2.2}}, "agreement_on_the_sign": {"heaped less flat, for the whole cluster (positive if flat is lower)": "the methods disagree", "binding per atom, against lone adatoms": "all 3 methods agree"}, "structures_in_r²SCAN+rVV10": {"surface_cell_ang": [[12.58, 0.0], [-6.29, 10.89]], "flat": {"shape": "planar", "raised_atoms": 0, "distances_between_neighbours_ang": [2.86, 2.98, 3.1], "each_atom's_nearest_in_the_slab_ang": ["O 2.36", "H 2.61", "O 2.49, H 2.75"], "heights_over_the_clean_slab's_highest_atom_but_H_ang": [2.3, 3.32, 2.47], "largest_move_of_a_slab_atom_but_H_ang": 0.17, "bader_charge_e": 0.08, "atoms'_Hirshfeld_moments_muB": [0.5, 1.0, 0.2], "moment_of_the_cell_muB": 2.0, "highest_filled_and_lowest_empty_level_on_the_mesh_from_the_vacuum_eV": [-4.43, -3.62], "binding_within_the_cluster_lifted_off_and_frozen_eV": 5.46, "binding_of_that_frozen_cluster_to_the_slab_eV": 1.19, "distance_to_its_periodic_image_ang": 9.8, "atoms_from_its_middle_ang": ["Sn 0.54 -1.66 -0.40", "Sn -1.56 0.38 0.62", "Sn 1.02 1.28 -0.22"], "nearest_slab_atoms_ang": ["O 0.25 -1.18 -2.70", "O 1.03 1.41 -2.71", "H -1.42 1.18 -1.86", "H 1.77 2.04 -2.76", "H -0.67 -0.83 -2.74", "H -0.47 3.17 -1.84", "H 3.01 -0.41 -1.84", "O 1.89 -3.22 -2.75", "O -0.66 -3.58 -2.71", "H 2.63 -2.60 -2.70"]}, "heaped": {"shape": "planar", "raised_atoms": 1, "distances_between_neighbours_ang": [2.75, 2.76], "each_atom's_nearest_in_the_slab_ang": ["O 2.38, H 2.73", "H 2.92, H 3.01", "O 2.40, H 2.72"], "heights_over_the_clean_slab's_highest_atom_but_H_ang": [2.38, 3.6, 2.41], "largest_move_of_a_slab_atom_but_H_ang": 0.08, "bader_charge_e": 0.11, "atoms'_Hirshfeld_moments_muB": [-0.4, 0.0, 0.4], "moment_of_the_cell_muB": 0.0, "highest_filled_and_lowest_empty_level_on_the_mesh_from_the_vacuum_eV": [-4.71, -3.73], "binding_within_the_cluster_lifted_off_and_frozen_eV": 4.97, "binding_of_that_frozen_cluster_to_the_slab_eV": 1.59, "distance_to_its_periodic_image_ang": 8.1, "atoms_from_its_middle_ang": ["Sn -2.33 0.83 -0.42", "Sn 0.03 0.10 0.81", "Sn 2.30 -0.93 -0.39"], "nearest_slab_atoms_ang": ["O -2.12 0.87 -2.79", "O 2.33 -0.68 -2.78", "H 3.08 -0.05 -2.84", "H -1.36 1.48 -2.88", "H -3.66 2.69 -1.93", "H -4.62 0.68 -1.93", "H -0.16 -0.87 -1.94", "H 0.73 1.14 -1.93", "H 4.38 -2.48 -1.94", "H 1.98 -3.64 -1.98", "H -2.51 -2.08 -1.98"]}}, "lone_adatom": {"binding_against_the_free_atom_eV": {"r²SCAN+rVV10": 1.37, "PBEsol": 1.24, "rev-vdW-DF2": 1.25}, "in_r²SCAN+rVV10": {"each_atom's_nearest_in_the_slab_ang": ["O 2.28"], "heights_over_the_clean_slab's_highest_atom_but_H_ang": [2.31], "largest_move_of_a_slab_atom_but_H_ang": 0.09, "bader_charge_e": 0.04, "atoms'_Hirshfeld_moments_muB": [1.5], "moment_of_the_cell_muB": 2.0, "highest_filled_and_lowest_empty_level_on_the_mesh_from_the_vacuum_eV": [-3.88, -2.14]}}, "free_atom's_unpaired_electrons": {"r²SCAN+rVV10": 2.0, "PBEsol": 2.0, "rev-vdW-DF2": 2.0, "HSE06+D3(BJ)": 2.0}, "clean_slab_in_r²SCAN+rVV10": {"band_edges_from_the_vacuum_on_a_3x3_mesh_through_Gamma_eV": [-5.57, -0.57]}, "other_runs": "Those of the lone adatom, the clean slab and the other references are in this pair's record of two atoms, and each smaller cluster's in its own.", "notes_on_the_results": {"doubts": ["Under the flat cluster, a slab atom over 4.5 Å away moved by 1.2 Å, so its energy may include a change of the surface itself.", "The program questioned the state or energy of the free atom in PBEsol (fractionally_occupied_shell) and the free atom in rev-vdW-DF2 (fractionally_occupied_shell)."]}, "run_times": ["relaxations with a learned potential, and not DFT, 4 runs (157 atoms): 2 to 10 s each on one shared H100.", "search for a cluster's structures on the learned potential PET-MAD-S v1.6.0 (157 atoms): 958 s on 8 vCPUs (AMD EPYC).", "search for a cluster's structures on the learned potential PET-OMat-S v1.0.0 (157 atoms): 1,647 s on 8 vCPUs (AMD EPYC).", "r²SCAN+rVV10 points of a first look at a cluster, in the DFT code, 11 runs (157 atoms): 122 to 343 s each on 8 vCPUs (AMD EPYC, AMD EPYC 9755, Intel Xeon).", "r²SCAN+rVV10 points of a first look at a cluster (first steps chosen on PET-MAD-S v1.6.0, corrected to them), in the DFT code, 3 runs (157 atoms): 157 to 318 s each on 8 vCPUs (AMD EPYC, AMD EPYC 9755).", "r²SCAN+rVV10 points of a first look at a cluster (first steps chosen on PET-OMat-S v1.0.0, corrected to them), in the DFT code, 4 runs (157 atoms): 184 to 379 s each on 8 vCPUs (AMD EPYC 9755, Intel Xeon).", "r²SCAN+rVV10 points that relax a cluster (first steps chosen on PET-OMat-S v1.0.0, corrected to them), in the DFT code (157 atoms): 345 s on 8 vCPUs (AMD EPYC 9755).", "r²SCAN+rVV10 points that relax a cluster, in the DFT code, 4 runs (157 atoms): 143 to 419 s each on 8 vCPUs (Intel Xeon).", "r²SCAN+rVV10 points that relax a cluster (first steps chosen on PET-MAD-S v1.6.0, corrected to them), in the DFT code, 3 runs (157 atoms): 123 to 332 s each on 8 vCPUs (AMD EPYC, AMD EPYC 9755, Intel Xeon).", "r²SCAN+rVV10 points that relax a cluster, with the search for lower states (first steps chosen on PET-OMat-S v1.0.0, corrected to them), in the DFT code (157 atoms): 1,867 s on 16 vCPUs (Intel Xeon).", "r²SCAN+rVV10 points that relax a cluster, with the search for lower states (first steps chosen on PET-MAD-S v1.6.0, corrected to them), in the DFT code (157 atoms): 956 s on 16 vCPUs (Intel Xeon).", "r²SCAN+rVV10 points that relax a cluster, with the search for lower states, in the DFT code (157 atoms): 1,454 s on 16 vCPUs (Intel Xeon).", "PBEsol points that relax a cluster, with the search for lower states (first steps chosen on PET-OMat-S v1.0.0, corrected to them), in the DFT code (157 atoms): 590 s on 16 vCPUs (AMD EPYC).", "rev-vdW-DF2 points that relax a cluster, with the search for lower states (first steps chosen on PET-OMat-S v1.0.0, corrected to them), in the DFT code (157 atoms): 760 s on 16 vCPUs (AMD EPYC).", "r²SCAN+rVV10 single points of a cluster lifted off its slab, with the search for lower states, in the DFT code, 2 runs (3 atoms): 86 to 93 s each on 8 vCPUs (AMD EPYC, Intel Xeon).", "PBEsol points that relax a cluster, with the search for lower states (first steps chosen on PET-MAD-S v1.6.0, corrected to them), in the DFT code (157 atoms): 356 s on 16 vCPUs (AMD EPYC).", "rev-vdW-DF2 points that relax a cluster, with the search for lower states (first steps chosen on PET-MAD-S v1.6.0, corrected to them), in the DFT code (157 atoms): 384 s on 16 vCPUs (AMD EPYC)."]}